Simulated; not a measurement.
{"series": "Local modes of C_O–Y_Zr in monoclinic ZrO₂, by charge", "what_changes": "the charge", "about": "These values are gathered from the members' own records, and the series may have further members that aren't given here. A pair of members is compared in the methods that have both. The methods disagree on it if two put it in opposite orders, each by more than any stated margin, and it's otherwise too close to tell if one is within that margin. Signs are counted likewise. A percentage is null where the mean size is within the margin. Agreement between methods doesn't show that they're right.", "quantities": [{"quantity": "the harmonic wavenumber of the highest local vibrational mode of the defect's light atoms and their neighbours, in cm⁻¹", "methods_and_checks": ["Plane-wave PAW DFT in VASP, by finite displacements, in cells of 64 to 224 sites. Each method relaxes the defect itself, on one fixed lattice. A mode counts as local only outside the host's phonon bands, so a defect with none may still vibrate faster than one whose mode lies in a gap between them. Another method's value is for the mode that is highest in r²SCAN, though it may not be that method's own highest. It's r²SCAN's value times their ratio, which may be from a smaller cell or fewer k-points. A small v is a vacancy. For modes of heavier atoms, r²SCAN passed a check against 45 measured lines in semiconductors, with none in an oxide. It found no mode for one. Its harmonic values of the rest were 2.0% off on average and 9% at worst, and its changes between defects in one host were 8% off, with the right sign in 269 of the 270 that were over 3%. HSE06 was about 2% off, and PBEsol and RPBE 3 to 4% too low."], "members": [{"member": "-1", "note": "In r²SCAN it lies 3% above the host's phonon bands, but so near them that the longest longitudinal optical waves, which the cell lacks, may reach it. The light atom with the largest share is C (74%), which is nearest to O at 1.56 Å and Zr at 2.09 Å.", "r²SCAN": 834.0, "HSE06": 838.0, "PBEsol": 803.0, "RPBE": 821.0}, {"member": "0", "note": "In r²SCAN it lies 12% above the host's phonon bands. The light atom with the largest share is C (66%), which is nearest to O at 1.45 Å and Zr at 2.16 Å.", "r²SCAN": 905.0, "HSE06": 943.0, "PBEsol": 931.0, "RPBE": 902.0}, {"member": "+2", "note": "In r²SCAN it lies 33% above the host's phonon bands. The light atom with the largest share is C (62%), which is nearest to O at 1.37 Å and O at 1.41 Å.", "r²SCAN": 1074.0, "HSE06": 1125.0, "PBEsol": 1075.0, "RPBE": 1050.0}, {"member": "+3", "note": "In r²SCAN it lies 63% above the host's phonon bands. The light atom with the largest share is C (61%), which is nearest to O at 1.30 Å and O at 1.32 Å.", "r²SCAN": 1311.0, "HSE06": 1366.0, "PBEsol": 1290.0, "RPBE": 1286.0}], "agreement": {"margin": 10.0, "all methods": {"on_each_member's_sign": {"agree": 4, "disagree": 0}, "on_each_pair's_order": {"agree": 6, "disagree": 0}}, "HSE06 against r²SCAN": {"on_each_member's_sign": {"agree": 4, "disagree": 0}, "on_each_pair's_order": {"agree": 6, "disagree": 0}, "mean_difference": 37.0, "mean_absolute_difference_as_percent_of_the_mean_size": 3.6, "mean_absolute_difference_in_changes_between_members_as_percent_of_their_mean_size": 10.4}, "PBEsol against r²SCAN": {"on_each_member's_sign": {"agree": 4, "disagree": 0}, "on_each_pair's_order": {"agree": 6, "disagree": 0}, "mean_difference": -6.25, "mean_absolute_difference_as_percent_of_the_mean_size": 1.9, "mean_absolute_difference_in_changes_between_members_as_percent_of_their_mean_size": 12.1}, "RPBE against r²SCAN": {"on_each_member's_sign": {"agree": 4, "disagree": 0}, "on_each_pair's_order": {"agree": 6, "disagree": 0}, "mean_difference": -16.2, "mean_absolute_difference_as_percent_of_the_mean_size": 1.6, "mean_absolute_difference_in_changes_between_members_as_percent_of_their_mean_size": 4.8}}}]}